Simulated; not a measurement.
{"material": "P-3m1 Sc₂C(0001) on R-3c Ga₂O₃(0001)", "family": "metals on semiconductors and insulators", "design": {"substrate": "Ga2O3 R-3c", "film": "Sc2C", "fit": 1}, "method": "One abrupt interface between two stoichiometric slabs in vacuum, at 0 K, with the film strained to the substrate. Indices are on the axes of each space group's standard setting. Each crystal was relaxed beforehand in r²SCAN+rVV10 in VASP. The learned potential PET-MAD ranked its faces and endings, and with D3 chose the arrangement, and but for magnetic metals and some other magnets set the film's thinning and inner displacements and each slab's far face, which DFT holds as they are. r²SCAN+rVV10 in our DFT code (PAW, 480 eV, dipole correction) relaxed up to 6 Å on each side of the interface, and the same atoms of each slab alone, for up to three pairs of endings. The values are those of the pair with the highest work of separation less the cost of its two cuts, which is the potential's less what the bare slabs gain in DFT. Band edges are those of the unstrained bulk crystals in HSE06, plus any spin–orbit shift from r²SCAN in VASP, lined up by the atoms' potentials in each slab's middle, and followed to the interface along any field there.", "check_against_measurements": {"summary": "The barriers were compared with published measurements on 249 pairs, whatever face was measured and with a pair's two barriers related by its measured gap, and were 0.45 eV off for electrons and 0.53 for holes (root mean square), with the largest misses on wide gaps. Their differences between two substrates under one metal beat predicting none, though for electrons only narrowly without the gaps of over 5 eV, but those between two metals on one substrate didn't: they were 0.44 eV off against 0.38, though 70% of those measured at 0.2 eV or more had the right sign. The works were compared with those of 62 pairs, mostly from liquid drops on ceramics or glass and then raised by 28% (the median by which the solid metals' calculated surface energies exceed their liquids' measured surface tensions), and were 0.76 J/m² too high on average, most of all on nitrides, SiC and diamond, and their differences were worse than predicting none (1.04 against 0.54 J/m²). The dipole is unchecked. Where two metals' barriers were calculated to differ by 0.65 eV or more, the measured difference was typically a third of that, so a ranking of metals is the calculation's, and may not hold in real contacts. The 25 electron barriers that were calculated at 0.6 eV or less, with 1.5 eV or more for holes, were 0.5 eV too low on average. About a fifth of the library was added after this comparison: most of its magnets, ordered alloys and semimetals, every crystal of over 24 atoms, and those with Pr, Nd or a noble gas. Eleven electron barriers with those metals, seven of them Cr's, were then 0.77 eV off, or 0.43 without Cr on BN, which was 2.2 eV too low. Three more were stopped unfinished.", "properties": {"electron barrier": {"bar": "missed, with an error in a change of substrate of 0.63 eV, against a bar of 0.40 and 1.31 for predicting no change", "least_change_taken_as_resolved": "0.65 eV"}, "hole barrier": {"bar": "missed, with an error in a change of substrate of 0.80 eV, against a bar of 0.40 and 1.71 for predicting no change", "least_change_taken_as_resolved": "0.8 eV"}}, "failed": {"a barrier's change between two metals on one substrate": "an error of 0.44 eV, against a bar of 0.40 and 0.38 for predicting no change", "work of separation": "an error in a change of 1.04 J/m², against a bar of 0.45 and 0.54 for predicting no change"}}, "known_limit": "Against measurements of liquid metals on crystals with a gap, this method's works of separation did worse than predicting no change. They are those of ideal, clean faces, and can be many times the measured ones, above all on diamond, SiC and nitrides. Our DFT code often warns that a k-mesh, which is shifted off Γ, lacks the crystal's symmetry. For 107 bulk crystals with that warning, the HSE06 gaps were within 0.1 eV of VASP's. Its effect on the slabs is untested.", "warnings": ["Nothing tests how far the two crystals would react in time, or whether this interface could be grown. Other faces, endings or oxygen contents can give very different values."], "caution": "Some of these results are doubtful; see the notes after them.", "substrate": {"formula": "Ga2O3", "space_group": "R-3c", "lattice_lengths_A": [4.985, 4.985, 13.421], "face": "(0001)", "cells_in_the_ending": 1, "outer_planes_before_relaxing": "Ga, O₃ at 0.8 Å, Ga at 1.6 Å, Ga at 2.2 Å", "on_the_relaxed_bare_face": "each element's outermost atom lies at a depth of 0.0 Å for Ga and 0.1 Å for O", "hse06_gap_eV": 4.63, "r2scan_rvv10_gap_without_spin_orbit_coupling_eV": 3.53, "spin_orbit_coupling_included": true, "bare_ionisation_energy_eV": 7.95, "bare_electron_affinity_eV": 3.31}, "film": {"formula": "Sc2C", "space_group": "P-3m1", "lattice_lengths_A": [3.322, 3.322, 5.645], "face": "(0001)", "cells_in_the_ending": 1, "outer_planes_before_relaxing": "Sc, C at 1.2 Å, Sc at 2.5 Å", "on_the_relaxed_bare_face": "each element's outermost atom lies at a depth of 0.0 Å for Sc and 1.1 Å for C", "note": "The lattice lengths are the unstrained crystal's, and the bare levels the strained film's.", "bare_work_function_eV": 4.33}, "fit": "7 cells of Sc₂C(0001) on 3 of Ga₂O₃(0001), with [5-4-10] along [10-10], in 64.6 Å² and 183 atoms; the film is strained by −1.8% and −1.8% in the plane and +0.6% along its normal", "values": {"electron_barrier_eV": -0.71, "hole_barrier_eV": 5.34, "work_of_separation_J_per_m2": 2.3, "shortest_distance_across_A": 2.46, "interface_dipole_eV": 1.73}, "standard_errors": {"electron_barrier_eV": 0.71, "hole_barrier_eV": 0.71, "interface_dipole_eV": 0.71}, "definitions": {"electron_barrier_eV": "The substrate's conduction edge less the Fermi level.", "hole_barrier_eV": "The Fermi level less the substrate's valence edge.", "work_of_separation_J_per_m2": "The energy to part the interface into two relaxed slabs, with the film still strained.", "shortest_distance_across_A": "The shortest distance between an atom of the substrate and one of the film.", "interface_dipole_eV": "How far joining raises the film's levels against the substrate's, from where a common vacuum level puts them.", "standard_errors": "Rough allowances for tied endings, a field in a slab, charge in r²SCAN's bands or a semimetal's gap on the k-mesh. They aren't statistical, and leave out the method's own error."}, "search": ["the learned potential PET-MAD, with D3's dispersion, relaxed 32 placings, and has a work of separation of 2.91 J/m² for this one", "Ga₂O₃ ends, before relaxing and in one cell of its face, in Ga, O₃ at 0.8 Å, Ga at 1.6 Å, Ga at 2.2 Å", "Sc₂C ends, before relaxing and in one cell of its face, in Sc, C at 1.2 Å, Sc at 2.5 Å"], "other_endings": [], "bonding": "shortest distance across 2.46 Å (Sc–O, the film's atom first); contacts within 1.17 times their covalent radii and 0.7 Å of both atoms' shortest: Sc–O 18.6 per nm² at 2.46–2.63 Å, Sc–Ga 10.8 per nm² at 2.63–2.78 Å", "structure": {"cell_A": [[0.0, 8.635, 0.0], [-7.478, -4.318, 0.0], [0.0, 0.0, 44.8]], "symbols": "Ga O O O Ga Ga O O O Ga Ga O O O Ga Ga O O O Ga Ga O O O Ga Ga O O O Ga Ga O O O Ga Ga O O O Ga Ga O O O Ga Ga O O O Ga Ga O O O Ga Ga O O O Ga Ga O O O Ga Ga O O O Ga Ga O O O Ga Ga O O O Ga Ga O O O Ga Ga O O O Ga Ga O O O Ga Ga O O O Ga Ga O O O Ga Ga O O O Ga Ga O O O Ga Ga O O O Ga Sc C Sc Sc C Sc Sc C Sc Sc C Sc Sc C Sc Sc C Sc Sc C Sc Sc C Sc Sc C Sc Sc C Sc Sc C Sc Sc C Sc Sc C Sc Sc C Sc Sc C Sc Sc C Sc Sc C Sc Sc C Sc Sc C Sc Sc C Sc Sc C Sc", "substrate_atoms": 120, "positions_from_the_learned_potential_A": [[-4.99, 2.88, 6.62], [-3.22, 2.94, 6.75], [-5.92, 4.38, 6.75], [-0.83, 1.32, 6.76], [-2.49, 1.44, 7.64], [-2.49, 4.32, 8.0], [-1.73, 2.78, 8.99], [-4.03, 1.43, 8.99], [-1.72, 0.11, 8.99], [-4.99, 2.88, 9.85], [-2.49, 1.44, 10.41], [-5.74, 1.57, 11.24], [-3.47, 2.88, 11.24], [-5.74, 4.19, 11.24], [-2.49, 4.32, 12.07], [-4.99, 2.88, 12.66], [-4.23, 1.31, 13.48], [-4.01, 4.32, 13.48], [-1.74, 3.01, 13.48], [-2.49, 1.44, 14.31], [-2.49, 4.32, 14.89], [-3.25, 0.13, 15.72], [-0.98, 1.44, 15.72], [-3.25, 2.75, 15.72], [-4.99, 2.88, 16.54], [-2.49, 1.44, 17.13], [-4.22, 4.22, 18.02], [-6.53, 2.87, 18.02], [-4.2, 1.54, 18.02], [-2.46, 4.25, 18.75], [-4.99, 2.88, 19.34], [-3.26, 3.08, 20.18], [-6.02, 4.26, 20.18], [-0.8, 1.29, 20.31], [-2.57, 1.57, 21.12], [-2.43, 4.35, 21.67], [-1.82, 2.73, 22.45], [-4.05, 1.37, 22.43], [-1.47, -0.1, 23.03], [-4.98, 2.87, 22.97], [-0.0, 2.88, 6.62], [-5.71, -1.38, 6.75], [-0.94, 4.38, 6.75], [-3.32, 5.63, 6.76], [-4.99, 5.76, 7.64], [-4.99, 0.0, 8.0], [-4.22, -1.54, 8.99], [-6.53, -2.88, 8.99], [-4.21, 4.42, 8.99], [-0.0, 2.88, 9.85], [-4.99, -2.88, 10.41], [-0.76, 1.57, 11.24], [-5.97, -1.44, 11.24], [-0.76, 4.19, 11.24], [-4.99, -0.0, 12.07], [-0.0, 2.88, 12.66], [-6.72, -3.01, 13.48], [-6.5, -0.0, 13.48], [-4.23, -1.31, 13.48], [-4.99, 5.76, 14.31], [-4.99, -0.0, 14.89], [-5.74, 4.45, 15.72], [-3.47, 5.76, 15.72], [-5.74, -1.57, 15.72], [-0.0, 2.88, 16.54], [-4.99, 5.76, 17.13], [-6.78, -0.12, 18.02], [-1.48, 2.82, 18.03], [-6.68, -2.7, 18.03], [-5.07, 0.0, 18.75], [-7.48, -1.44, 19.44], [-5.7, -1.34, 20.31], [-0.97, 4.36, 20.31], [-3.24, 5.88, 20.57], [-5.05, 5.62, 21.12], [-4.98, -0.07, 21.67], [-4.16, -1.23, 23.04], [-6.43, -2.95, 22.45], [-4.15, 4.43, 22.43], [-7.48, -1.45, 22.94], [-2.49, 7.2, 6.62], [-0.73, 7.26, 6.75], [-3.43, 0.06, 6.75], [-5.82, 1.32, 6.76], [-0.0, 5.76, 7.64], [-0.0, 0.0, 8.0], [-6.71, 2.78, 8.99], [-1.54, 5.75, 8.99], [-6.7, 0.11, 8.99], [-2.49, -1.44, 9.85], [-0.0, 5.76, 10.41], [-3.25, 5.89, 11.24], [-0.98, 7.2, 11.24], [-3.25, -0.13, 11.24], [-0.0, 8.64, 12.07], [-2.49, 7.2, 12.66], [-1.74, 5.63, 13.48], [-1.51, -0.0, 13.48], [-6.72, 3.01, 13.48], [-0.0, 5.76, 14.31], [-0.0, 8.64, 14.89], [-0.76, 4.45, 15.72], [-5.97, 1.44, 15.72], [-0.76, 7.07, 15.72], [-2.49, 7.2, 16.54], [-0.0, 5.76, 17.13], [-1.71, -0.13, 18.05], [-4.02, -1.42, 18.05], [-1.75, 5.87, 18.05], [-7.43, -4.25, 18.75], [-2.49, 7.19, 19.3], [-0.98, 7.21, 20.57], [-3.25, -0.14, 20.57], [-5.67, 1.28, 20.18], [-7.33, 1.44, 21.13], [-0.06, 0.03, 21.67], [-6.74, 2.82, 22.43], [-1.83, 5.65, 23.02], [-6.69, 0.22, 22.45], [-2.49, 7.2, 22.05], [-2.43, 6.85, 38.18], [-4.22, -1.17, 36.99], [-3.86, 5.61, 35.71], [-2.44, 6.85, 32.68], [-4.22, -1.16, 31.43], [-3.86, 5.62, 30.18], [-2.13, 5.32, 27.21], [-3.9, 5.95, 25.96], [-3.55, 4.15, 24.78], [-6.71, 3.14, 38.18], [-1.01, -0.56, 36.99], [-0.66, 6.23, 35.71], [-6.71, 3.15, 32.68], [-1.01, -0.55, 31.43], [-0.66, 6.24, 30.18], [-6.4, 1.6, 27.2], [-0.72, 6.58, 25.97], [-0.38, 4.79, 24.71], [-0.3, 4.38, 38.18], [-2.08, 5.0, 36.99], [-1.73, 3.14, 35.71], [-0.3, 4.39, 32.68], [-2.08, 5.0, 31.43], [-1.73, 3.15, 30.18], [-7.47, -1.45, 27.14], [-1.78, 3.51, 25.91], [-1.47, 1.57, 24.71], [-3.5, 3.76, 38.18], [-5.28, 4.38, 36.99], [-4.93, 2.53, 35.71], [-3.5, 3.77, 32.68], [-5.29, 4.39, 31.43], [-4.93, 2.54, 30.18], [-3.18, 2.26, 27.2], [-4.98, 2.87, 26.08], [-4.58, 0.97, 24.77], [-4.57, 0.68, 38.18], [-6.35, 1.3, 36.99], [-6.0, -0.56, 35.71], [-4.57, 0.69, 32.68], [-6.35, 1.3, 31.43], [-6.0, -0.55, 30.18], [-4.28, -0.83, 27.21], [-6.03, -0.22, 25.9], [-5.62, -2.08, 24.7], [-5.64, -2.41, 38.18], [-7.42, -1.79, 36.99], [-7.07, -3.64, 35.71], [-5.64, -2.4, 32.68], [-7.42, -1.78, 31.43], [-7.07, -3.63, 30.18], [-5.36, 4.72, 27.2], [-7.13, -3.32, 25.9], [-6.82, 3.47, 24.77], [-1.37, 1.29, 38.18], [-3.15, 1.91, 36.99], [-2.79, 0.06, 35.71], [-1.37, 1.3, 32.68], [-3.15, 1.92, 31.43], [-2.79, 0.07, 30.18], [-1.06, -0.21, 27.21], [-2.85, 0.39, 25.97], [-2.49, 7.18, 24.77]], "relaxed_positions_A": [[-4.99, 2.88, 6.62], [-3.22, 2.94, 6.75], [-5.92, 4.38, 6.75], [-0.83, 1.32, 6.76], [-2.49, 1.44, 7.64], [-2.49, 4.32, 8.0], [-1.73, 2.78, 8.99], [-4.03, 1.43, 8.99], [-1.72, 0.11, 8.99], [-4.99, 2.88, 9.85], [-2.49, 1.44, 10.41], [-5.74, 1.57, 11.24], [-3.47, 2.88, 11.24], [-5.74, 4.19, 11.24], [-2.49, 4.32, 12.07], [-4.99, 2.88, 12.66], [-4.23, 1.31, 13.48], [-4.01, 4.32, 13.48], [-1.74, 3.01, 13.48], [-2.49, 1.44, 14.31], [-2.49, 4.32, 14.89], [-3.25, 0.13, 15.72], [-0.98, 1.44, 15.72], [-3.25, 2.75, 15.72], [-4.99, 2.88, 16.54], [-2.49, 1.44, 17.13], [-4.22, 4.21, 17.99], [-6.53, 2.88, 17.99], [-4.21, 1.54, 17.99], [-2.46, 4.25, 18.76], [-4.99, 2.87, 19.36], [-3.26, 3.05, 20.17], [-6.0, 4.28, 20.17], [-0.8, 1.28, 20.27], [-2.56, 1.53, 21.16], [-2.43, 4.35, 21.65], [-1.81, 2.74, 22.42], [-4.05, 1.35, 22.41], [-1.55, -0.03, 22.9], [-4.98, 2.87, 22.96], [-0.0, 2.88, 6.62], [-5.71, -1.38, 6.75], [-0.94, 4.38, 6.75], [-3.32, 5.63, 6.76], [-4.99, 5.76, 7.64], [-4.99, 0.0, 8.0], [-4.22, -1.54, 8.99], [-6.53, -2.88, 8.99], [-4.21, 4.42, 8.99], [-0.0, 2.88, 9.85], [-4.99, -2.88, 10.41], [-0.76, 1.57, 11.24], [-5.97, -1.44, 11.24], [-0.76, 4.19, 11.24], [-4.99, 0.0, 12.07], [0.0, 2.88, 12.66], [-6.72, -3.01, 13.48], [-6.5, 0.0, 13.48], [-4.23, -1.31, 13.48], [-4.99, 5.76, 14.31], [-4.99, 0.0, 14.89], [-5.74, 4.45, 15.72], [-3.47, 5.76, 15.72], [-5.74, -1.57, 15.72], [0.0, 2.88, 16.54], [-4.99, 5.76, 17.13], [-6.77, -0.13, 17.98], [-1.49, 2.84, 17.99], [-6.7, -2.71, 17.99], [-5.06, 0.0, 18.76], [-7.48, -1.44, 19.44], [-5.7, -1.34, 20.27], [-0.98, 4.36, 20.27], [-3.24, 5.85, 20.49], [-5.04, 5.64, 21.16], [-4.99, -0.08, 21.65], [-4.19, -1.34, 22.9], [-6.46, -2.94, 22.42], [-4.14, 4.45, 22.42], [-7.48, -1.45, 22.99], [-2.49, 7.2, 6.62], [-0.73, 7.26, 6.75], [-3.43, 0.06, 6.75], [-5.82, 1.32, 6.76], [-0.0, 5.76, 7.64], [-0.0, 0.0, 8.0], [-6.71, 2.78, 8.99], [-1.54, 5.75, 8.99], [-6.7, 0.11, 8.99], [-2.49, -1.44, 9.85], [-0.0, 5.76, 10.41], [-3.25, 5.89, 11.24], [-0.98, 7.2, 11.24], [-3.25, -0.13, 11.24], [0.0, 8.64, 12.07], [-2.49, 7.2, 12.66], [-1.74, 5.63, 13.48], [-1.51, 0.0, 13.48], [-6.72, 3.01, 13.48], [0.0, 5.76, 14.31], [0.0, 8.64, 14.89], [-0.76, 4.45, 15.72], [-5.97, 1.44, 15.72], [-0.76, 7.07, 15.72], [-2.49, 7.2, 16.54], [0.0, 5.76, 17.13], [-1.71, -0.13, 18.0], [-4.01, -1.41, 18.0], [-1.75, 5.86, 18.0], [-7.44, -4.25, 18.76], [-2.49, 7.19, 19.27], [-0.96, 7.22, 20.5], [-3.28, -0.13, 20.49], [-5.7, 1.29, 20.17], [-7.36, 1.44, 21.16], [-0.06, 0.03, 21.65], [-6.77, 2.82, 22.42], [-1.73, 5.67, 22.9], [-6.69, 0.19, 22.43], [-2.49, 7.19, 22.01], [-2.49, 7.18, 38.26], [-4.27, -0.83, 37.07], [-3.92, 5.95, 35.8], [-2.49, 7.19, 32.76], [-4.27, -0.83, 31.52], [-3.92, 5.96, 30.27], [-2.13, 5.34, 27.27], [-3.9, 5.96, 25.97], [-3.58, 4.11, 24.86], [-6.77, 3.48, 38.26], [-1.07, -0.22, 37.07], [-0.71, 6.57, 35.8], [-6.77, 3.49, 32.76], [-1.07, -0.21, 31.52], [-0.71, 6.58, 30.27], [-6.41, 1.61, 27.29], [-0.71, 6.57, 25.97], [-0.38, 4.78, 24.76], [-0.36, 4.72, 38.26], [-2.14, 5.33, 37.07], [-1.78, 3.48, 35.8], [-0.36, 4.72, 32.76], [-2.14, 5.34, 31.52], [-1.78, 3.49, 30.27], [-7.47, -1.45, 27.21], [-1.78, 3.5, 25.95], [-1.46, 1.58, 24.76], [-3.56, 4.1, 38.26], [-5.34, 4.72, 37.07], [-4.99, 2.87, 35.8], [-3.56, 4.11, 32.76], [-5.34, 4.72, 31.52], [-4.99, 2.87, 30.27], [-3.18, 2.26, 27.29], [-4.98, 2.87, 26.18], [-4.61, 1.03, 24.86], [-4.63, 1.02, 38.26], [-6.41, 1.63, 37.07], [-6.06, -0.22, 35.8], [-4.63, 1.02, 32.76], [-6.41, 1.64, 31.52], [-6.06, -0.21, 30.27], [-4.26, -0.84, 27.27], [-6.03, -0.22, 25.94], [-5.63, -2.07, 24.75], [-5.7, -2.07, 38.26], [-7.48, -1.45, 37.07], [-7.12, -3.3, 35.8], [-5.7, -2.06, 32.76], [-7.48, -1.44, 31.52], [-7.12, -3.29, 30.27], [-5.36, 4.73, 27.29], [-7.12, -3.31, 25.94], [-6.76, 3.46, 24.86], [-1.42, 1.63, 38.26], [-3.21, 2.25, 37.07], [-2.85, 0.4, 35.8], [-1.43, 1.64, 32.76], [-3.21, 2.26, 31.52], [-2.85, 0.41, 30.27], [-1.06, -0.21, 27.27], [-2.85, 0.39, 25.98], [-2.49, 7.19, 24.79]], "largest_force_eV_per_A": 0.034}, "notes_on_the_results": {"warnings": ["The Fermi level has reached r²SCAN's own conduction band, whose carriers hold it back, so the barriers are less sure. The edges are read just behind the relaxed atoms.", "A negative barrier's size isn't reliable, since the edges were corrected after the charge had settled, and the k-mesh misses the band's extremum. It means that there is little or no barrier, and that the other is about the gap.", "The joined cell has rearranged, moving an atom of Ga in Ga₂O₃ by 1.2 Å and an atom of Sc in Sc₂C by 1.9 Å, and another search could end elsewhere.", "Alone, the slab of Sc₂C has rearranged, moving an atom of Sc by 1.8 Å, much as in the joined cell. Its bare levels are that slab's, and the work is measured against it."]}, "run_times": ["structure search with the learned potential PET-MAD and D3 (183 atoms): 615 s on 16 vCPUs (AMD EPYC).", "r²SCAN+rVV10 potentials and edges of a bulk crystal in our DFT code (10 atoms): 5 s on 16 vCPUs (AMD EPYC).", "HSE06 band edges of a bulk crystal in our DFT code (10 atoms): 7 s on 16 vCPUs (AMD EPYC).", "r²SCAN+rVV10 relaxation of a slab in our DFT code, 2 runs (120 to 183 atoms): 82 to 759 s each on 16 vCPUs (Intel Xeon).", "r²SCAN+rVV10 single point of a slab in our DFT code, 2 runs (120 to 183 atoms): 148 to 450 s each on 16 vCPUs (Intel Xeon).", "r²SCAN+rVV10 relaxation of a slab in our DFT code (63 atoms): 178 s on 16 vCPUs (AMD EPYC).", "r²SCAN+rVV10 single point of a slab in our DFT code (63 atoms): 110 s on 16 vCPUs (AMD EPYC)."]}